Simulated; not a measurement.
{"formula": "La2Ti4O11", "space_group": "C2/c", "property": "effective masses", "method": {"name": "r²SCAN without spin–orbit coupling or phonons, as the bare bands' conductivity masses, averaged over each edge's carriers at 300 K", "program": "The DFT code and BoltzTraP2 26.3.1"}, "notes": ["A carrier's mass is the harmonic mean over directions.", "The distance to the next band is the least at one k-point, among the states within 0.1 eV of the edge.", "Coordinates of k are in the reciprocal axes of the conventional cell.", "The remaining notes are on the crystal's structure and ground state.", "In a wide-gap oxide of Ti, V, Nb, Ta, Mo or W, the gap in r²SCAN is typically 0 to 15% below the measured edge of absorption, by our tests."], "caution": "Some of these results are doubtful; see the notes after them.", "values": {"electron_mass_mₑ": 8.7, "electron_masses_by_direction_mₑ": {"at 2° from c": 3.9, "along b": 17, "at 2° from the normal to the bc plane": 36}, "electron_density_of_states_mass_mₑ": 9.2, "effective_density_of_conduction_states_at_300_K_per_cm3": 7e+20, "conduction_bottom_at": "zone-boundary point k = (1, 0, 0)", "distance_to_the_next_conduction_band_eV": 0.0, "hole_mass_mₑ": 4.6, "hole_masses_by_direction_mₑ": {"along b": 3.4, "at 7° from c": 4.0, "at 7° from the normal to the bc plane": 9.5}, "hole_density_of_states_mass_mₑ": 7.5, "effective_density_of_valence_states_at_300_K_per_cm3": 5.2e+20, "valence_top_at": "near k = (0.16, 0, 0.27)", "distance_to_the_next_valence_band_eV": 0.0}, "structure": {"cell": {"a": 13.886, "b": 5.088, "c": 12.91, "beta": 109.36}, "sites": [["La", "8f", 0.1979, 0.0058, 0.0965], ["Ti", "8f", 0.0299, 0.4535, 0.9029], ["Ti", "8f", 0.1071, 0.0488, 0.3114], ["O", "4e", 0, 0.3391, 0.25], ["O", "8f", 0.0428, 0.1478, 0.6696], ["O", "8f", 0.0673, 0.3546, 0.0556], ["O", "8f", 0.1352, 0.2721, 0.438], ["O", "8f", 0.155, 0.2368, 0.9042], ["O", "8f", 0.2161, 0.1476, 0.2808]], "relaxed_in": "r²SCAN", "starting_structure": "a guess, made by putting other elements into another crystal's structure, and relaxing or resizing it with learned potentials"}, "ground_state": {"method": "r²SCAN", "program": "dft", "energy_above_hull_meV_per_atom": 0, "magnetic_order": "none"}, "notes_on_the_results": {"on_the_method": {"known_error": "We have no test on bands as narrow as its electrons' and holes', whose masses depend strongly on the functional, and whose real carriers often hop as small polarons."}}, "run_times": {"this_property": ["r²SCAN single point with band energies, 6 runs (34 atoms, 30 k-points): from 8 s (bands at 15 k-points) to 61 s (bands at 320 k-points) on 16 vCPUs (AMD EPYC), summing to 3.9 min.", "r²SCAN single point with band energies (34 atoms, 30 k-points, bands at 1 k-point): 21 s on 4 vCPUs (AMD EPYC).", "BoltzTraP2, band interpolation and Boltzmann transport (34 atoms, 21 bands, 537 irreducible k-points): 20 s on 4 vCPUs (AMD EPYC).", "Together these used 64 vCPU-minutes."]}}